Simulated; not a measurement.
{"property": "segregation of a dopant, solute or vacancy to a planar fault", "host": "GaAs", "host_structure": "zinc-blende", "fault": "antiphase boundary on (1 1 0)", "guest": "Zn on a site of Ga, at a charge of −1", "series": ["Guests on sites of Ga at the antiphase boundary on (1 1 0) in zinc-blende GaAs"], "definition": "A segregation energy is that of the cell with the guest at a site, less that with it at the reference, 9.1 Å from the fault's middle. A negative one means that the fault binds the guest. The two elements change places across the boundary, so that as built like atoms bond, as many of each. As the clean fault relaxed, its two sides moved 0.3 Å sideways from the ideal structure's. The cell has a uniform background of opposite charge, and no free carriers. The record is for this charge alone, which needn't be the stable one.", "method": "r²SCAN in VASP 6.6.1, with plane waves and PAW, in a fixed periodic cell of 216 sites, in which the faults lie 18 Å apart and the guest 11.3 Å from its images. The learned potential PET-MAD, which knows no charge, relaxed 20 starts, with the guest or its neighbours pushed off each site. r²SCAN relaxed every atom, from each ideal site, shaken and without symmetry. It took the PAW files As, Ga and Zn, and our own optimiser moved the atoms. Any Bader charges are critic2's, on VASP's grid, and any moments are within the PAW spheres. The plane waves had a cutoff of 350 eV, with Gaussian smearing of 0.01 eV, and energies are taken to zero width. The k-mesh was 2×2×1, shifted off Γ. Each final structure was run with and without spin, unless it had closed shells and a gap of over 0.4 eV, and the lower state kept. HSE06 and PBEsol repeated the main sites as single points on r²SCAN's structures, at 350 and 350 eV. The structures were scaled by 1.002 for PBEsol, which brings the pure host to that functional's own volume. HSE06 began from r²SCAN's spin, at the one k-point (¼, ¼, ¼) and with a coarser grid for the orbitals, and its energies add r²SCAN's change from those to its own mesh and grid. There is no spin–orbit coupling, and no vibration or temperature. Neighbours are listed out to 3.00 Å, or to 1.22 times the nearest one's distance if that is more. The clean fault's and the perfect crystal's values are from smaller cells, with their own meshes and cutoffs. VASP's warning BRMIX is harmless where it comes from starting a charged cell with neutral atoms' densities.", "known_errors": "No segregation energy has been checked against a measurement. Wider or longer cells moved ten guests' energies by 0.003 eV (3%) on average, and at most by 0.019. A search with about three times the starts, and harder shakes, changed one of 32 cases drawn at random by over 0.01 eV: an interstitial H, by 0.08. None of those guests had a lone pair. Any checks and tests that are quoted were made in another program, our DFT code, on like cells. On 33 cases in semiconductors, the two programs' segregation energies differed on average by 0.005 eV (2%) in r²SCAN and 0.004 (2%) in HSE06, and at most by 0.04 of 1.5 eV.", "segregation_energy_on_the_site_nearest_the_fault's_middle_eV": {"r2SCAN": 0.242, "HSE06": 0.27, "PBEsol": 0.187}, "agreement": "The methods agree on the sign. They span 0.083, or 36% of their mean size.", "lowest_site_near_the_fault": {"height_ang": -3.02, "segregation_energy_eV": {"r2SCAN": -0.053, "HSE06": -0.054, "PBEsol": -0.051}}, "sites": [{"height_ang": -0.95, "segregation_energy_eV": {"r2SCAN": 0.242, "HSE06": 0.27, "PBEsol": 0.187}, "r2SCAN": {"without_the_guest": {"neighbours_ang": "1 Ga at 2.415, 1 As at 2.460, 2 As at 2.480"}, "neighbours_ang": "1 Ga at 2.362, 1 As at 2.430, 2 As at 2.439", "move_off_the_site_ang": 0.06, "bader_charge_e": 0.4, "gap_on_a_mesh_that_misses_the_band_edges_eV": 1.06}}, {"height_ang": -3.02, "segregation_energy_eV": {"r2SCAN": -0.053, "HSE06": -0.054, "PBEsol": -0.051}, "r2SCAN": {"without_the_guest": {"neighbours_ang": "2 As at 2.452, 1 As at 2.465, 1 As at 2.487"}, "neighbours_ang": "2 As at 2.429, 1 As at 2.448, 1 As at 2.463", "move_off_the_site_ang": 0.01, "bader_charge_e": 0.5, "gap_on_a_mesh_that_misses_the_band_edges_eV": 1.14}}, {"height_ang": -5.05, "segregation_energy_eV": {"r2SCAN": 0.011}, "r2SCAN": {"without_the_guest": {"neighbours_ang": "1 As at 2.446, 1 As at 2.451, 2 As at 2.456"}, "neighbours_ang": "3 As at 2.429, 1 As at 2.432", "move_off_the_site_ang": 0.01, "bader_charge_e": 0.5, "gap_on_a_mesh_that_misses_the_band_edges_eV": 1.18}}, {"height_ang": -7.03, "segregation_energy_eV": {"r2SCAN": -0.021}, "r2SCAN": {"without_the_guest": {"neighbours_ang": "2 As at 2.455, 2 As at 2.462"}, "neighbours_ang": "2 As at 2.433, 2 As at 2.444", "move_off_the_site_ang": 0.01, "bader_charge_e": 0.5, "gap_on_a_mesh_that_misses_the_band_edges_eV": 1.25}}, {"height_ang": 9.05, "role": "the reference", "stands_at_eV": 0.0, "r2SCAN": {"without_the_guest": {"neighbours_ang": "4 As at 2.454"}, "neighbours_ang": "4 As at 2.432", "move_off_the_site_ang": 0.01, "bader_charge_e": 0.5, "gap_on_a_mesh_that_misses_the_band_edges_eV": 1.28}}], "clean_fault_r2SCAN": {"energy_mJ_per_m2": 497, "expansion_along_the_normal_ang": 0.044, "volume_for_each_site_ang3": 22.86}, "perfect_crystal_r2SCAN": {"space_group": "F-43m (216)", "unstrained_cell_to_which_the_indices_refer": {"a_ang": 5.672, "b_ang": 5.672, "c_ang": 5.672, "alpha": 90.0, "beta": 90.0, "gamma": 90.0}, "bulk_modulus_at_fixed_shape_and_sites_GPa": 74, "unstrained_gap_on_its_own_denser_mesh_eV": 0.98}, "structures_r2SCAN": {"about": "The atoms are those nearest the guest, in Å from it, with z along the fault's normal.", "cell_ang": [[0.0, 11.344, 0.0], [-12.032, 0.0, 0.0], [0.0, 0.0, 36.183]], "at_a_height_of_-0.95_ang": ["Zn 0.000 0.000 0.000", "Ga 0.002 -1.482 1.839", "As 0.003 -1.312 -2.045", "As -1.984 1.416 -0.056", "As 1.986 1.415 -0.056", "As -2.011 2.688 2.034", "As 2.016 2.688 2.034", "Ga -1.979 -2.719 -2.033", "Ga 1.984 -2.719 -2.032", "Ga -3.988 -0.005 0.047", "Ga 3.991 -0.005 0.047", "As 0.003 -0.269 4.017", "Ga 0.003 0.059 -4.042", "Ga -2.018 2.939 -1.993", "Ga 2.022 2.939 -1.993", "As -1.988 -2.988 2.050", "As 1.992 -2.988 2.049"], "at_the_reference": ["Zn 0.000 0.000 0.000", "As 0.002 1.414 1.977", "As -1.983 -1.406 -0.003", "As 1.985 -1.406 -0.003", "As 0.002 1.413 -1.981", "Ga 0.002 0.034 3.970", "Ga 0.002 0.034 -3.975", "Ga -3.987 -0.033 -0.003", "Ga 3.990 -0.033 -0.003", "Ga -2.014 -2.828 1.975", "Ga 2.018 -2.827 1.974", "Ga -1.976 2.827 2.017", "Ga 1.979 2.827 2.016", "Ga -2.014 -2.828 -1.981", "Ga -1.976 2.827 -2.023", "Ga 2.018 -2.827 -1.980", "Ga 1.979 2.826 -2.022"]}, "run_times": ["r²SCAN relaxation of the perfect crystal, in VASP (2 atoms): 119 s on 16 vCPUs (AMD EPYC).", "a search of a boundary's structures on the learned potential PET-MAD (36 atoms): 44 s on 16 vCPUs (AMD EPYC).", "r²SCAN relaxation of a fault, with single points of it and of the perfect crystal, in VASP (36 atoms): 2,932 s on 32 vCPUs (AMD EPYC).", "a search of a guest's sites and forms on the learned potential PET-MAD (216 atoms): 87 s on 16 vCPUs (AMD EPYC).", "r²SCAN runs of the wide cell without a guest, in VASP, 2 runs (216 atoms): 608 to 3,442 s each on 32 vCPUs (AMD EPYC, Intel Xeon).", "r²SCAN relaxation and single point of a guest at one site, in VASP, 5 runs (216 atoms): 2,677 to 4,326 s each on 32 vCPUs (AMD EPYC).", "HSE06 single points on r²SCAN's structures, in VASP, 3 runs (216 atoms): 2,479 to 3,551 s each on 32 vCPUs (AMD EPYC, Intel Xeon).", "PBEsol search for the perfect crystal's volume, in VASP (2 atoms): 22 s on 16 vCPUs (Intel Xeon).", "PBEsol single points on r²SCAN's structures, in VASP, 3 runs (216 atoms): 243 to 272 s each on 32 vCPUs (AMD EPYC)."]}